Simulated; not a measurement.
{"formula": "Sc2Rh5Te", "space_group": "Pbam", "property": "Bader charges", "method": {"name": "r²SCAN, with Bader's analysis of the density", "program": "our DFT code", "known_error": "In our tests on over 100 crystals, our DFT code's and VASP's mean charges of an element differed by 0.01 e in the median, and by about 0.3 e at most, in perchlorates, where our DFT code's match a calculation with all the electrons."}, "notes": ["A Bader charge is not an oxidation state: in a salt it's usually smaller, and in an alloy it also counts how the atoms share the space.", "Our own script averages the atoms' charges, and gives any maximum of the density on a bond between two like atoms of a non-metal or metalloid to those atoms.", "Electrons between the atoms, as in an electride, count as an atom's unless the density has a maximum there.", "The values leave out spin–orbit coupling."], "values": {"mean_charges_e": {"Sc": 1.6, "Rh": -0.65, "Te": 0.06}, "mean_basin_volumes_Å3": {"Sc": 9.5, "Rh": 17.4, "Te": 18.6}}, "structure": {"cell": {"a": 5.567, "b": 10.93, "c": 4.098}, "sites": [["Sc", "4g", 0.1801, 0.1428, 0], ["Rh", "2b", 0, 0, 0.5], ["Rh", "4g", 0.2028, 0.3867, 0], ["Rh", "4h", 0.058, 0.7462, 0.5], ["Te", "2d", 0, 0.5, 0.5]], "relaxed_in": "r²SCAN", "starting_structure": "a guess, made by putting other elements into another crystal's structure, and relaxing or resizing it with learned potentials"}, "ground_state": {"method": "r²SCAN", "program": "our DFT code", "energy_above_hull_meV_per_atom": 0, "magnetic_order": "none"}, "run_times": {"this_property": ["Our DFT code, r²SCAN single point with Bader charges (16 atoms, 378 k-points): 20 s on 16 vCPUs (AMD EPYC)."]}}